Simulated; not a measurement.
{"series": "Substitutional Cu at the ⟨100⟩ edge dislocation in bcc elements", "what_changes": "the host", "about": "These values are gathered from the members' own records, and the series may have further members that aren't given here. A pair of members is compared in the methods that have both. The methods disagree on it if two put it in opposite orders, each by more than any stated margin, and it's otherwise too close to tell if one is within that margin. Signs are counted likewise. A percentage is null where the mean size is within the margin. Agreement between methods doesn't show that they're right.", "quantities": [{"quantity": "the binding energy at the best place found, in eV (positive for attraction)", "methods_and_checks": ["Plane-wave PAW DFT, on periodic arrays of dislocations 1 to 4 nm apart. PBEsol relaxed the structures, or RPBE those of Fe, Co and Ni, and the other methods are single points. This kind of calculation narrowly missed its check against measurements. r²SCAN gave 9 of 13 bindings within a factor of 1.5 (median error 18%), while H in Al, N in Fe, O in Ta and Ag in Al were 36 to 70% too weak. Differences between like cases had 13 of 16 signs right, but a median error of 53%, where 50% was allowed. That covers only the hosts Al, Fe, Ni, Cu, Ag, Ta and W."], "members": [{"member": "Mo", "PBEsol": 1.66, "r²SCAN": 1.71, "RPBE": 1.48}, {"member": "Ta", "PBEsol": 1.62, "r²SCAN": 1.69, "RPBE": 1.47}, {"member": "W", "PBEsol": 2.15, "r²SCAN": 2.21, "RPBE": 1.95}], "agreement": {"margin": 0.03, "all methods": {"on_each_member's_sign": {"agree": 3, "disagree": 0}, "on_each_pair's_order": {"agree": 2, "disagree": 0, "too_close_to_tell": 1}}, "r²SCAN against PBEsol": {"on_each_member's_sign": {"agree": 3, "disagree": 0}, "on_each_pair's_order": {"agree": 2, "disagree": 0, "too_close_to_tell": 1}, "mean_difference": 0.06, "mean_absolute_difference_as_percent_of_the_mean_size": 3.3, "mean_absolute_difference_in_changes_between_members_as_percent_of_their_mean_size": 3.8}, "RPBE against PBEsol": {"on_each_member's_sign": {"agree": 3, "disagree": 0}, "on_each_pair's_order": {"agree": 2, "disagree": 0, "too_close_to_tell": 1}, "mean_difference": -0.177, "mean_absolute_difference_as_percent_of_the_mean_size": 9.8, "mean_absolute_difference_in_changes_between_members_as_percent_of_their_mean_size": 9.4}}}]}